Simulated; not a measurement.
{"property": "how strain changes a point defect's energies", "host": "rhombohedral LaAlO3", "formula": "LaAlO3", "defect": "F on a site of O paired with a vacancy of Al", "symbol": "F_O–v_Al", "method": "Plane-wave PAW DFT, in a supercell of 160 sites with one k-point away from Γ, Gaussian smearing of 0.01 eV and no symmetry, at 0 K and without vibrations, dispersion or spin–orbit coupling. Each charge starts from its own lowest site, structure and spin, which a search of many sites, rebonded shapes and random moves had found in r²SCAN and HSE06, without strain and with an older build. HSE06 relaxed the atoms to 0.005 eV/Å without strain, and to 0.01 at each strain of the series. DD-r²SCAN and r²SCAN each moved the atoms again, without strain. Each method has its own lattice and elastic constants, and its cutoff's middle is 510 eV in HSE06, 570 eV in DD-r²SCAN and 570 eV in r²SCAN. DD-r²SCAN is a dielectric-dependent global hybrid on r²SCAN, whose 22.6% of exact exchange is the inverse of r²SCAN's optical permittivity. Each relaxed cell was searched for lower electronic states. A strained one starts from the unstrained structure and magnetic order, so another form may come lower under strain. Dipoles come from the stress less the perfect supercell's, averaged over the defect's own symmetry. Charged formation energies have Kumagai and Oba's correction, with r²SCAN's static permittivity and its slope in the strain. Their dipoles take the band edge's own slope, in place of the program's estimated offset.", "known_error": "Against measurements, and as a share of their mean size, HSE06 missed the volumes of 12 dopants in Si, Ge, GaAs and diamond by 20% on average, the pressure shifts of 16 levels in Si, Ge, GaAs and InP by 19%, and the traceless dipoles of 6 defects in Si and diamond by 26%, with every clear sign right. Most of those levels' shifts are largely the band's own. No other host was checked, and so no oxide or nitride.", "definitions": "Strain and stress are positive in tension. The conventional cell's a lies along x and its b in the plane of x and y, and tensors are listed as xx, yy, zz, yz, xz and xy. The elastic dipole is minus the formation energy's slope in the strain, with the atoms' chemical potentials fixed. The relaxation volume is that energy's slope in the pressure, where 1 Å³ is 6.24 meV/GPa. It's the crystal's change of volume at a fixed number of sites. An atom's listed neighbours are only its nearest, and may leave out bonds that are over about a tenth longer. So these volumes and the series leave out the new site that a vacancy's atom may take elsewhere, which its formation volume and enthalpy would include. A charged defect's values depend on where its electrons go, and have the Fermi level tied to the valence band's top unless they name the conduction band. Where a strain splits either edge, dipoles and slopes take its mean, while the series takes the highest valence state and the lowest conduction one. Under biaxial strain the crystal is a film on the named plane with a free face, and under uniaxial stress a bar along the named direction with free sides, both by linear elasticity. Slopes are for the printed orientation under each equivalent plane or direction. The series takes at each sign the one that lowers the energy most, as if the defect could turn. The values hold only for the printed form and its copies under the host's symmetry. Any form on an unlike site or along an unlike bond wasn't strained, though it can lie close in energy and have slopes of the other sign.", "notes": ["This host's stress is far from linear in a strain of 1%, so its elastic constants, and the volumes and slopes that rest on them, are rough.", "By the search it can also take the charge +1 and +2, at which it wasn't strained.", "The series has no value for the charge -2 at a biaxial strain of -2% and a biaxial strain of -1%, since the whole supercell distorted, so the strained host may not be stable around it."], "host_crystal": {"space_group": "R-3c", "a_b_c_Å": {"HSE06": [5.359, 5.359, 13.07], "DD-r²SCAN": [5.341, 5.341, 13.046], "r²SCAN": [5.369, 5.369, 13.111]}, "volume_per_atom_Å3": {"HSE06": 10.83, "DD-r²SCAN": 10.74, "r²SCAN": 10.91}, "bulk_modulus_GPa": {"HSE06": 200, "DD-r²SCAN": 211, "r²SCAN": 200}, "elastic_constants_in_HSE06_GPa": {"C11": 333, "C12": 166, "C13": 95, "C14": 47, "C24": -47, "C33": 425, "C44": 115, "C56": 47, "C66": 83}, "band_gap_eV": {"HSE06": 5.46, "DD-r²SCAN": 6.22, "r²SCAN": 4.39}, "gap_under_pressure_meV_per_GPa": {"HSE06": -9.1, "DD-r²SCAN": -8.3, "r²SCAN": -5.9}, "dipole_to_add_per_unit_charge_for_the_conduction_band_in_HSE06_eV": [-3.9, -3.9, 2.6, 0.0, 0.0, 0.0]}, "states": [{"charge": -2, "net_spin_μB": 0, "structure_in_HSE06": {"point_group_within_0.1_Å": "1", "in_words": "One F has 1 Al at 1.87 Å and 3 La at 2.51 to 2.66 Å, and lies on a site of O, which in the perfect crystal has 6 neighbours at a mean 2.42 Å. A site of Al, which in the perfect crystal has 6 neighbours at a mean 1.90 Å, is empty, with 1 F at 2.01 Å and 5 O at 2.03 to 2.05 Å from its middle.", "nearest_atoms_Å": ["F 0.68 0.47 -0.57", "Al 2.08 1.08 -1.65", "O -2.03 -1.47 1.72", "O -0.83 1.22 1.68", "O -0.46 -2.15 -0.61", "O 0.91 -1.13 1.72", "O -2.17 0.20 -0.64", "La -0.72 2.55 -0.45", "La 1.95 1.01 1.69", "La -0.73 -0.51 -2.60"]}, "Bader_charges_and_volumes_in_HSE06": "F -0.87 e and 10.6 Å³; the perfect host's Al +2.59 e and 3.1 Å³; the perfect host's La +2.19 e and 16.3 Å³; the perfect host's O -1.59 e and 11.6 Å³", "elastic_dipole_eV": {"HSE06": [9.7, 9.0, 8.9, 1.2, 1.6, -0.6], "DD-r²SCAN": [9.0, 8.5, 8.9, 1.2, 1.6, -0.5], "r²SCAN": [8.5, 8.1, 8.3, 1.1, 1.3, -0.3]}, "relaxation_volume_Å3": {"HSE06": 7.4, "DD-r²SCAN": 6.7, "r²SCAN": 6.6}, "relaxation_volume_with_the_Fermi_level_at_the_conduction_band_Å3": {"HSE06": 10.3, "DD-r²SCAN": 9.3, "r²SCAN": 8.5}, "slopes_of_the_formation_energy": {"meV_per_%_of_biaxial_strain": {"(0 0 1)": {"HSE06": -147, "DD-r²SCAN": -136, "r²SCAN": -129}}, "meV_per_%_of_strain_under_uniaxial_stress": {"[1 0 0]": {"HSE06": -30, "DD-r²SCAN": -28, "r²SCAN": -26}, "[1 1 0]": {"HSE06": -17, "DD-r²SCAN": -18, "r²SCAN": -19}, "[0 1 0]": {"HSE06": -50, "DD-r²SCAN": -50, "r²SCAN": -42}}}}], "agreement_of_the_methods": "Each of the defect's volumes and slopes has 3 methods. Of the 6 that aren't close to zero, they agree on every sign, and their range is a median 14% of the largest size.", "series_in_HSE06": {"hydrostatic_pressure": {"volume_change_%": [-1.5, 0.0, 1.5], "pressure_GPa": [3.1, 0.0, -2.89], "band_gap_eV": [5.426, 5.456, 5.486], "charge_-2": {"change_in_formation_energy_meV": [128, 0, -144], "mean_distance_from_F_to_its_1_nearest_Al_Å": [1.862, 1.866, 1.872], "mean_distance_from_an_empty_site_of_Al_to_its_neighbours_Å": [2.016, 2.038, 2.061]}}, "biaxial_strain_on_(0 0 1)": {"strain_%": [-2.0, -1.0, 0.0, 1.0, 2.0], "stress_GPa": [-9.81, -4.72, 0.0, 4.4, 8.5], "volume_change_per_unit_strain": 1.55, "band_gap_eV": [5.244, 5.36, 5.456, 5.516, 5.526], "rise_of_the_valence_top_beyond_its_mean_slope_meV": [13, 3, 0, 23, 87], "charge_-2": {"change_in_formation_energy_meV": [null, null, 0, -217, -568], "mean_distance_from_F_to_its_1_nearest_Al_Å": [null, null, 1.866, 1.871, 1.876], "mean_distance_from_an_empty_site_of_Al_to_its_neighbours_Å": [null, null, 2.038, 2.066, 2.096]}}, "uniaxial_stress_along_[1 0 0]_unless_another_is_named": {"strain_%": [-1.0, 0.0, 1.0], "stress_GPa": [-2.82, 0.0, 3.0], "volume_change_per_unit_strain": 0.34, "band_gap_eV": [4.99, 5.456, 5.163], "rise_of_the_valence_top_beyond_its_mean_slope_meV": [78, 0, 32], "charge_-2": {"direction": ["[1 1 0]", null, "[0 1 0]"], "change_in_formation_energy_meV": [-147, 0, -127], "mean_distance_from_F_to_its_1_nearest_Al_Å": [1.864, 1.866, 1.862], "mean_distance_from_an_empty_site_of_Al_to_its_neighbours_Å": [2.033, 2.038, 2.044]}}}, "run_times": ["HSE06 relaxation and search for lower states of the perfect supercell, in the DFT code (160 atoms): 37 s on one H200.", "HSE06 relaxation and search for lower states, in the DFT code (159 atoms): 31 s on one H100.", "HSE06 relaxations and searches for lower states under strain of the perfect supercell, in the DFT code, 4 runs (160 atoms): 50 to 96 s each on one H200.", "HSE06 relaxations and searches for lower states under strain, in the DFT code (159 atoms): 199 s on one H100.", "DD-r²SCAN relaxation and search for lower states of the perfect supercell, in the DFT code (160 atoms): 49 s on one H200.", "DD-r²SCAN relaxation and search for lower states, in the DFT code (159 atoms): 46 s on one H100.", "r²SCAN relaxation and search for lower states of the perfect supercell, in the DFT code (160 atoms): 339 s on 8 vCPUs (AMD EPYC).", "r²SCAN relaxation and search for lower states, in the DFT code (159 atoms): 232 s on 8 vCPUs (AMD EPYC 9755)."]}